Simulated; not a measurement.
{"formula": "Hf3Mn3Ge2Si", "space_group": "P-62m", "property": "orbital make-up of the electronic states", "method": {"name": "r²SCAN, with Löwdin's projections of the states", "program": "our DFT code", "known_error": "In our tests on 61 crystals, our DFT code and VASP agreed within 0.05 eV on a centre and 1 point on a share nine times in ten, but another choice of orbitals often changes a share by 10 to 60% of itself, and typically moves a centre by 0.1 eV, or by 0.3 for an early metal's d and 0.7 for a metal's p."}, "notes": ["Our DFT code projects the states on free atoms' orbitals, made orthogonal by Löwdin's method, and our own script averages over energy, so counts and shares are approximate.", "A shell's centre is the mean energy of the middle 80% of its filled states, over all its element's atoms, and its marks are the means around their 10% and 90% points. Its count includes its share of the bonds, so a formally empty shell has one too.", "Energies are from the Fermi level, and states are counted down to −12 eV, or −17 for Hf 5d, Ge 4s, Ge 4p and Si 3p. A shell may have gaps between its marks, so its centre is a mean and needn't be a level. Weight in a distant band can pull a mark far out, and the centre too.", "Densities of states are of both spins, and are converged to about 5%, except beside narrow peaks and in dips. Those at the Fermi level are averaged over about 0.1 eV, so beside a steep edge they take in its tail.", "The rest of the states lies in shells that aren't named, such as most elements' outer s, or in no orbital, as between the atoms. Most metals' empty p shells aren't projected on, so their neighbours' counts and shares take in part of that weight.", "These states are calculated without spin–orbit coupling, which would split Hf 5d.", "The remaining notes are on the crystal's structure and ground state.", "r²SCAN can give a metal moments that are too large, or that the real one lacks, and can choose the wrong order.", "r²SCAN's large moments on Mn made several metals' volumes over 5% too large in our tests."], "values": {"filled_shells": {"Hf 5d": {"electrons_per_atom": 3.2, "centre_eV": -2.4, "lower_mark_eV": -6.8, "upper_mark_eV": -0.5}, "Mn 3d": {"electrons_per_atom": 5.7, "centre_eV": -2.5, "lower_mark_eV": -4.3, "upper_mark_eV": -0.7}, "Ge 4s": {"electrons_per_atom": 1.3, "centre_eV": -9.47, "lower_mark_eV": -10.6, "upper_mark_eV": -6.4}, "Ge 4p": {"electrons_per_atom": 3.3, "centre_eV": -3.34, "lower_mark_eV": -5.5, "upper_mark_eV": -1.3}, "Si 3p": {"electrons_per_atom": 3.3, "centre_eV": -3.66, "lower_mark_eV": -5.6, "upper_mark_eV": -1.2}}, "states_at_the_fermi_level_per_eV_per_atom": 0.36, "mean_states_per_eV_per_atom_in_ranges_from_the_fermi_level": {"−1.5 to 0 eV": 0.72, "−0.3 to 0 eV": 0.45, "0 to 0.3 eV": 0.26, "0 to 1.5 eV": 0.57}, "shares_at_the_fermi_level_percent": {"Hf 5d": 44, "Mn 3d": 34, "Si 3p": 11, "Ge 4p": 6, "the rest": 5}, "states_at_the_fermi_level_per_eV_per_atom_of_its_element": {"Hf 5d": 0.47, "Mn 3d": 0.37, "Ge 4s": 0.006, "Ge 4p": 0.095, "Si 3p": 0.36}}, "structure": {"cell": {"a": 6.687, "c": 3.762}, "sites": [["Hf", "3f", 0.41, 0, 0], ["Mn", "3g", 0.7613, 0, 0.5], ["Ge", "2d", "1/3", "2/3", 0.5], ["Si", "1a", 0, 0, 0]], "relaxed_in": "r²SCAN", "starting_structure": "a guess, made by putting other elements into another crystal's structure, and relaxing or resizing it with learned potentials"}, "ground_state": {"method": "r²SCAN", "program": "our DFT code", "energy_above_hull_meV_per_atom": 0, "magnetic_order": "ferromagnetic"}, "notes_on_the_results": {"notes": ["Within 1.5 eV of the Fermi level the density of states, per eV and atom and averaged over about 0.1 eV, is highest (1.30) at +1.05 eV. Within 1.5 eV of the Fermi level it is lowest (0.22) at +0.25 eV."]}, "run_times": {"this_property": ["Our DFT code, r²SCAN single point with density of states (9 atoms, 360 k-points, 2,592-point k-mesh for the density of states, spin-polarised): 65 s on 16 vCPUs (AMD EPYC)."]}}